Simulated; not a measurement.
{"material": "F-43m ZnTe(110) on P-3m1 HfS₂(0001)", "family": "junctions of semiconductors and insulators", "design": {"substrate": "HfS2", "film": "ZnTe", "fit": 1}, "method": "One abrupt interface between two stoichiometric slabs in vacuum, at 0 K, with the film strained to the substrate. Indices are on the axes of each space group's standard setting. Each crystal was relaxed beforehand in r²SCAN+rVV10 in VASP. The learned potential PET-MAD ranked its faces and endings, and with D3 chose the arrangement, and but for magnetic metals and some other magnets set the film's thinning and inner displacements and each slab's far face, which DFT holds as they are. r²SCAN+rVV10 in our DFT code (PAW, 480 eV, dipole correction) relaxed up to 6 Å on each side of the interface, and the same atoms of each slab alone, for up to three pairs of endings. The values are those of the pair with the highest work of separation less the cost of its two cuts, which is the potential's less what the bare slabs gain in DFT. Band edges are those of the unstrained bulk crystals in HSE06, plus any spin–orbit shift from r²SCAN in VASP, lined up by the atoms' potentials in each slab's middle, and followed to the interface along any field there.", "check_against_measurements": {"summary": "The valence offsets were compared with published measurements on 103 pairs, whatever face was measured, and the conduction offsets on 40, many of them derived from measured gaps. They were 0.91 and 0.93 eV off (root mean square). Half of the valence offsets were within 0.38 eV, but 19 missed by over 1 eV, and the worst by 3.9 eV. Sorted afterwards, those with a face that is said to be made neutral by a partly filled plane, or with a warning of a field, did no better than predicting no change, and those with a gap of over 6 eV were about 1.2 eV off. The work and the dipole are unchecked. About a fifth of the library was added after this comparison: most of its magnets, ordered alloys and semimetals, every crystal of over 24 atoms, and those with Pr, Nd or a noble gas.", "properties": {"valence offset": {"bar": "missed, with a mean error in a change of 0.92 eV, against a bar of 0.35 and 1.76 for predicting no change", "least_change_taken_as_resolved": "0.95 eV"}, "conduction offset": {"bar": "missed, with a mean error in a change of 0.70 eV, against a bar of 0.35 and 1.42 for predicting no change", "least_change_taken_as_resolved": "0.95 eV"}}}, "known_limit": "Our DFT code often warns that a k-mesh, which is shifted off Γ, lacks the crystal's symmetry. For 107 bulk crystals with that warning, the HSE06 gaps were within 0.1 eV of VASP's. Its effect on the slabs is untested.", "warnings": ["Nothing tests how far the two crystals would react in time, or whether this interface could be grown. Other faces, endings or oxygen contents can give very different values."], "substrate": {"formula": "HfS2", "space_group": "P-3m1", "lattice_lengths_A": [3.63, 3.63, 5.885], "face": "(0001)", "cells_in_the_ending": 1, "outer_planes_before_relaxing": "S, Hf at 1.4 Å, S at 2.9 Å", "on_the_relaxed_bare_face": "each element's outermost atom lies at a depth of 0.0 Å for S and 1.4 Å for Hf", "hse06_gap_eV": 1.85, "r2scan_rvv10_gap_without_spin_orbit_coupling_eV": 1.33, "spin_orbit_coupling_included": true, "bare_ionisation_energy_eV": 6.81, "bare_electron_affinity_eV": 4.96}, "film": {"formula": "ZnTe", "space_group": "F-43m", "lattice_lengths_A": [6.085, 6.085, 6.085], "face": "(110)", "cells_in_the_ending": 1, "outer_planes_before_relaxing": "ZnTe, ZnTe at 2.2 Å", "on_the_relaxed_bare_face": "each element's outermost atom lies at a depth of 0.0 Å for Te and 0.7 Å for Zn", "note": "The lattice lengths are the unstrained crystal's, and the bare levels the strained film's.", "hse06_gap_eV": 2.03, "r2scan_rvv10_gap_without_spin_orbit_coupling_eV": 1.83, "spin_orbit_coupling_included": true, "bare_ionisation_energy_eV": 5.38, "bare_electron_affinity_eV": 3.35}, "fit": "5 cells of ZnTe(110) on 12 of HfS₂(0001), with [1-1-1] along [11-20], in 136.9 Å² and 234 atoms; the film is strained by +3.3% and +1.2% in the plane and −1.3% along its normal", "values": {"valence_offset_eV": 1.32, "conduction_offset_eV": 1.51, "work_of_separation_J_per_m2": 0.18, "shortest_distance_across_A": 3.5, "interface_dipole_eV": -0.11, "alignment": "staggered (type II), with the lower conduction edge in HfS₂ and the higher valence edge in ZnTe"}, "standard_errors": {}, "definitions": {"valence_offset_eV": "The film's valence edge less the substrate's.", "conduction_offset_eV": "The film's conduction edge less the substrate's.", "work_of_separation_J_per_m2": "The energy to part the interface into two relaxed slabs, with the film still strained.", "shortest_distance_across_A": "The shortest distance between an atom of the substrate and one of the film.", "interface_dipole_eV": "How far joining raises the film's levels against the substrate's, from where a common vacuum level puts them."}, "search": ["the learned potential PET-MAD, with D3's dispersion, relaxed 32 placings, and has a work of separation of 0.21 J/m² for this one", "HfS₂ ends, before relaxing and in one cell of its face, in S, Hf at 1.4 Å, S at 2.9 Å", "ZnTe ends, before relaxing and in one cell of its face, in ZnTe, ZnTe at 2.2 Å"], "other_endings": [], "bonding": "shortest distance across 3.50 Å (Te–S, the film's atom first); contacts within 1.17 times their covalent radii and 0.7 Å of both atoms' shortest: none", "structure": {"cell_A": [[-10.889, 0.0, 0.0], [3.63, -12.574, 0.0], [0.0, 0.0, 56.0]], "symbols": "S Hf S S Hf S S Hf S S Hf S S Hf S S Hf S S Hf S S Hf S S Hf S S Hf S S Hf S S Hf S S Hf S S Hf S S Hf S S Hf S S Hf S S Hf S S Hf S S Hf S S Hf S S Hf S S Hf S S Hf S S Hf S S Hf S S Hf S S Hf S S Hf S S Hf S S Hf S S Hf S S Hf S S Hf S S Hf S S Hf S S Hf S S Hf S S Hf S S Hf S S Hf S S Hf S S Hf S S Hf S S Hf S S Hf S S Hf S S Hf S Zn Te Zn Te Zn Te Zn Te Zn Te Zn Te Zn Te Zn Te Zn Te Zn Te Zn Te Zn Te Zn Te Zn Te Zn Te Zn Te Zn Te Zn Te Zn Te Zn Te Zn Te Zn Te Zn Te Zn Te Zn Te Zn Te Zn Te Zn Te Zn Te Zn Te Zn Te Zn Te Zn Te Zn Te Zn Te Zn Te Zn Te Zn Te Zn Te Zn Te Zn Te Zn Te Zn Te Zn Te Zn Te", "substrate_atoms": 144, "positions_from_the_learned_potential_A": [[-3.63, -8.39, 7.48], [-5.45, -9.44, 8.92], [-5.45, -7.34, 10.35], [-3.63, -8.38, 13.36], [-5.44, -9.43, 14.8], [-5.44, -7.33, 16.24], [-3.63, -8.38, 19.25], [-5.44, -9.43, 20.69], [-5.44, -7.33, 22.12], [-3.66, -8.38, 25.1], [-5.46, -9.42, 26.55], [-5.45, -7.33, 28.0], [-5.45, -5.25, 7.48], [-7.27, -6.3, 8.92], [-7.26, -4.2, 10.35], [-5.44, -5.24, 13.36], [-7.26, -6.29, 14.8], [-7.26, -4.19, 16.24], [-5.44, -5.24, 19.25], [-7.26, -6.29, 20.69], [-7.26, -4.19, 22.12], [-5.47, -5.24, 25.1], [-7.27, -6.28, 26.57], [-7.25, -4.17, 27.98], [-7.26, -2.1, 7.48], [-9.08, -3.16, 8.92], [-9.08, -1.06, 10.35], [-7.26, -2.1, 13.36], [-9.07, -3.14, 14.8], [-9.07, -1.05, 16.24], [-7.26, -2.1, 19.25], [-9.07, -3.14, 20.69], [-9.07, -1.05, 22.12], [-7.29, -2.1, 25.11], [-9.09, -3.14, 26.58], [-9.08, -1.03, 28.01], [-0.0, -8.39, 7.48], [-1.82, -9.44, 8.92], [-1.82, -7.34, 10.35], [0.0, -8.38, 13.36], [-1.81, -9.43, 14.8], [-1.81, -7.33, 16.24], [0.0, -8.38, 19.25], [-1.81, -9.43, 20.69], [-1.81, -7.33, 22.12], [0.01, -8.37, 25.13], [-1.83, -9.42, 26.51], [-1.85, -7.34, 27.95], [-1.82, -5.25, 7.48], [-3.64, -6.3, 8.92], [-3.63, -4.2, 10.35], [-1.81, -5.24, 13.36], [-3.63, -6.29, 14.8], [-3.63, -4.19, 16.24], [-1.81, -5.24, 19.25], [-3.63, -6.29, 20.69], [-3.63, -4.19, 22.12], [-1.82, -5.23, 25.12], [-3.65, -6.28, 26.53], [-3.65, -4.19, 27.97], [-3.63, -2.1, 7.48], [-5.45, -3.16, 8.92], [-5.45, -1.06, 10.35], [-3.63, -2.1, 13.36], [-5.44, -3.14, 14.8], [-5.44, -1.05, 16.24], [-3.63, -2.1, 19.25], [-5.44, -3.14, 20.69], [-5.44, -1.05, 22.12], [-3.63, -2.09, 25.1], [-5.46, -3.14, 26.51], [-5.47, -1.04, 27.96], [-1.82, -11.53, 7.48], [-7.27, -0.01, 8.92], [-3.63, -10.49, 10.35], [-1.81, -11.53, 13.36], [-7.26, -0.0, 14.8], [-3.63, -10.48, 16.24], [-1.81, -11.53, 19.25], [-7.26, -0.0, 20.69], [-3.63, -10.48, 22.12], [-1.82, -11.53, 25.09], [-3.64, -12.57, 26.52], [-3.63, -10.47, 27.95], [-7.26, -8.39, 7.48], [1.81, -9.44, 8.92], [1.81, -7.34, 10.35], [-7.26, -8.38, 13.36], [1.81, -9.43, 14.8], [1.81, -7.33, 16.24], [-7.26, -8.38, 19.25], [1.81, -9.43, 20.69], [1.81, -7.33, 22.12], [-7.29, -8.38, 25.14], [1.8, -9.43, 26.6], [1.8, -7.32, 28.03], [-9.08, -5.25, 7.48], [-0.01, -6.3, 8.92], [-0.0, -4.2, 10.35], [-9.07, -5.24, 13.36], [0.0, -6.29, 14.8], [0.0, -4.19, 16.24], [-9.07, -5.24, 19.25], [0.0, -6.29, 20.69], [0.0, -4.19, 22.12], [-9.09, -5.23, 25.14], [-0.02, -6.28, 26.56], [-0.02, -4.19, 28.02], [-0.0, -2.1, 7.48], [-1.82, -3.16, 8.92], [-1.82, -1.06, 10.35], [0.0, -2.1, 13.36], [-1.81, -3.14, 14.8], [-1.81, -1.05, 16.24], [0.0, -2.1, 19.25], [-1.81, -3.14, 20.69], [-1.81, -1.05, 22.12], [-0.0, -2.09, 25.14], [-1.83, -3.14, 26.55], [-1.84, -1.05, 27.98], [1.81, -11.53, 7.48], [-3.64, -0.01, 8.92], [-0.0, -10.49, 10.35], [1.81, -11.53, 13.36], [-3.63, -0.0, 14.8], [0.0, -10.48, 16.24], [1.81, -11.53, 19.25], [-3.63, -0.0, 20.69], [0.0, -10.48, 22.12], [1.81, -11.51, 25.14], [-0.02, -12.57, 26.54], [-0.04, -10.48, 28.01], [-5.45, -11.53, 7.48], [-0.01, -0.01, 8.92], [-7.26, -10.49, 10.35], [-5.44, -11.53, 13.36], [0.0, 0.0, 14.8], [-7.26, -10.48, 16.24], [-5.44, -11.53, 19.25], [0.0, 0.0, 20.69], [-7.26, -10.48, 22.12], [-5.48, -11.52, 25.12], [3.61, -12.57, 26.57], [-7.26, -10.47, 28.02], [-5.71, -4.74, 47.82], [-0.95, -7.54, 48.52], [-1.8, -6.38, 46.31], [-4.49, -6.41, 46.24], [-1.8, -10.14, 44.11], [-0.86, -7.65, 44.14], [-1.8, -6.38, 42.01], [-4.49, -6.4, 42.01], [-5.43, -5.12, 39.89], [-0.86, -7.66, 39.89], [-1.8, -6.38, 37.76], [-4.49, -6.4, 37.76], [-5.43, -5.11, 35.65], [-0.86, -7.65, 35.65], [-1.79, -6.38, 33.48], [-4.48, -6.4, 33.54], [-5.7, -4.77, 31.91], [-0.91, -7.56, 31.3], [-2.08, -9.77, 47.82], [2.68, -12.57, 48.52], [1.83, -11.41, 46.31], [-0.86, -11.44, 46.24], [-1.8, -2.6, 44.11], [-0.86, -0.1, 44.14], [1.83, -11.41, 42.01], [-0.86, -11.43, 42.01], [-1.8, -10.15, 39.89], [-0.86, -0.11, 39.89], [1.83, -11.41, 37.76], [-0.86, -11.43, 37.76], [-1.8, -10.15, 35.65], [-0.86, -0.1, 35.64], [1.83, -11.42, 33.48], [-0.86, -11.44, 33.52], [-2.08, -9.78, 31.92], [2.68, -12.55, 31.27], [-2.08, -2.23, 47.82], [-8.21, -5.02, 48.52], [-9.06, -3.87, 46.31], [-0.86, -3.89, 46.24], [1.83, -7.63, 44.11], [-8.12, -5.13, 44.14], [-9.06, -3.86, 42.01], [-0.86, -3.88, 42.01], [-1.8, -2.61, 39.89], [-8.12, -5.14, 39.89], [-9.06, -3.86, 37.76], [-0.86, -3.88, 37.76], [-1.8, -2.6, 35.65], [-8.12, -5.12, 35.64], [-9.06, -3.87, 33.46], [-0.86, -3.88, 33.53], [-2.07, -2.23, 31.9], [-8.2, -5.05, 31.28], [1.55, -7.26, 47.82], [-4.58, -10.05, 48.52], [-5.43, -8.9, 46.31], [-8.12, -8.92, 46.24], [-9.06, -0.08, 44.11], [-4.49, -10.16, 44.14], [-5.43, -8.89, 42.01], [-8.12, -8.91, 42.01], [1.83, -7.64, 39.89], [-4.49, -10.17, 39.89], [-5.43, -8.89, 37.76], [-8.12, -8.91, 37.76], [1.83, -7.62, 35.66], [-4.49, -10.17, 35.65], [-5.42, -8.9, 33.48], [-8.11, -8.93, 33.55], [1.58, -7.28, 31.94], [-4.58, -10.04, 31.28], [-5.71, -12.29, 47.82], [-4.58, -2.51, 48.52], [-5.43, -1.35, 46.31], [-8.12, -1.38, 46.24], [-5.43, -5.11, 44.11], [-4.49, -2.62, 44.14], [-5.43, -1.35, 42.01], [-8.12, -1.37, 42.01], [-9.06, -0.09, 39.89], [-4.49, -2.63, 39.89], [-5.43, -1.35, 37.76], [-8.12, -1.37, 37.76], [-9.06, -0.09, 35.64], [-4.5, -2.61, 35.63], [-5.43, -1.37, 33.44], [-8.12, -1.37, 33.51], [-5.71, -12.29, 31.89], [-4.56, -2.54, 31.26]], "relaxed_positions_A": [[-3.63, -8.39, 7.48], [-5.45, -9.44, 8.92], [-5.45, -7.34, 10.35], [-3.63, -8.38, 13.36], [-5.44, -9.43, 14.8], [-5.44, -7.33, 16.24], [-3.63, -8.38, 19.25], [-5.44, -9.43, 20.69], [-5.44, -7.33, 22.12], [-3.66, -8.38, 25.09], [-5.46, -9.43, 26.55], [-5.45, -7.33, 28.0], [-5.45, -5.25, 7.48], [-7.27, -6.3, 8.92], [-7.26, -4.2, 10.35], [-5.44, -5.24, 13.36], [-7.26, -6.29, 14.8], [-7.26, -4.19, 16.24], [-5.44, -5.24, 19.25], [-7.26, -6.29, 20.69], [-7.26, -4.19, 22.12], [-5.47, -5.25, 25.09], [-7.27, -6.28, 26.56], [-7.25, -4.18, 27.97], [-7.26, -2.1, 7.48], [-9.08, -3.16, 8.92], [-9.08, -1.06, 10.35], [-7.26, -2.1, 13.36], [-9.07, -3.14, 14.8], [-9.07, -1.05, 16.24], [-7.26, -2.1, 19.25], [-9.07, -3.14, 20.69], [-9.07, -1.05, 22.12], [-7.29, -2.1, 25.1], [-9.09, -3.14, 26.57], [-9.08, -1.04, 28.01], [-0.0, -8.39, 7.48], [-1.82, -9.44, 8.92], [-1.82, -7.34, 10.35], [0.0, -8.38, 13.36], [-1.81, -9.43, 14.8], [-1.81, -7.33, 16.24], [0.0, -8.38, 19.25], [-1.81, -9.43, 20.69], [-1.81, -7.33, 22.12], [0.01, -8.38, 25.12], [-1.83, -9.43, 26.51], [-1.84, -7.34, 27.95], [-1.82, -5.25, 7.48], [-3.64, -6.3, 8.92], [-3.63, -4.2, 10.35], [-1.81, -5.24, 13.36], [-3.63, -6.29, 14.8], [-3.63, -4.19, 16.24], [-1.81, -5.24, 19.25], [-3.63, -6.29, 20.69], [-3.63, -4.19, 22.12], [-1.82, -5.23, 25.1], [-3.64, -6.29, 26.52], [-3.65, -4.19, 27.97], [-3.63, -2.1, 7.48], [-5.45, -3.16, 8.92], [-5.45, -1.06, 10.35], [-3.63, -2.1, 13.36], [-5.44, -3.14, 14.8], [-5.44, -1.05, 16.24], [-3.63, -2.1, 19.25], [-5.44, -3.14, 20.69], [-5.44, -1.05, 22.12], [-3.63, -2.09, 25.1], [-5.46, -3.14, 26.51], [-5.46, -1.05, 27.96], [-1.82, -11.53, 7.48], [-7.27, -0.01, 8.92], [-3.63, -10.49, 10.35], [-1.81, -11.53, 13.36], [-7.26, 0.0, 14.8], [-3.63, -10.48, 16.24], [-1.81, -11.53, 19.25], [-7.26, 0.0, 20.69], [-3.63, -10.48, 22.12], [-1.82, -11.53, 25.08], [-3.64, -12.57, 26.53], [-3.63, -10.48, 27.95], [-7.26, -8.39, 7.48], [1.81, -9.44, 8.92], [1.81, -7.34, 10.35], [-7.26, -8.38, 13.36], [1.81, -9.43, 14.8], [1.81, -7.33, 16.24], [-7.26, -8.38, 19.25], [1.81, -9.43, 20.69], [1.81, -7.33, 22.12], [-7.28, -8.38, 25.13], [1.8, -9.43, 26.59], [1.8, -7.32, 28.02], [-9.08, -5.25, 7.48], [-0.01, -6.3, 8.92], [-0.0, -4.2, 10.35], [-9.07, -5.24, 13.36], [0.0, -6.29, 14.8], [0.0, -4.19, 16.24], [-9.07, -5.24, 19.25], [0.0, -6.29, 20.69], [0.0, -4.19, 22.12], [-9.09, -5.24, 25.13], [-0.02, -6.29, 26.56], [-0.02, -4.19, 28.01], [-0.0, -2.1, 7.48], [-1.82, -3.16, 8.92], [-1.82, -1.06, 10.35], [0.0, -2.1, 13.36], [-1.81, -3.14, 14.8], [-1.81, -1.05, 16.24], [0.0, -2.1, 19.25], [-1.81, -3.14, 20.69], [-1.81, -1.05, 22.12], [-0.0, -2.09, 25.13], [-1.83, -3.14, 26.55], [-1.84, -1.06, 27.98], [1.81, -11.53, 7.48], [-3.64, -0.01, 8.92], [-0.0, -10.49, 10.35], [1.81, -11.53, 13.36], [-3.63, 0.0, 14.8], [0.0, -10.48, 16.24], [1.81, -11.53, 19.25], [-3.63, 0.0, 20.69], [0.0, -10.48, 22.12], [1.81, -11.51, 25.13], [-0.02, -12.57, 26.54], [-0.03, -10.48, 28.0], [-5.45, -11.53, 7.48], [-0.01, -0.01, 8.92], [-7.26, -10.49, 10.35], [-5.44, -11.53, 13.36], [0.0, 0.0, 14.8], [-7.26, -10.48, 16.24], [-5.44, -11.53, 19.25], [0.0, 0.0, 20.69], [-7.26, -10.48, 22.12], [-5.47, -11.53, 25.11], [3.61, -12.57, 26.57], [-7.26, -10.48, 28.01], [-5.72, -4.73, 47.83], [-0.96, -7.53, 48.53], [-1.81, -6.37, 46.33], [-4.5, -6.39, 46.25], [-1.81, -10.13, 44.13], [-0.87, -7.63, 44.16], [-1.8, -6.37, 42.03], [-4.49, -6.39, 42.03], [-5.43, -5.11, 39.91], [-0.86, -7.65, 39.9], [-1.8, -6.37, 37.78], [-4.49, -6.39, 37.78], [-5.44, -5.1, 35.67], [-0.87, -7.64, 35.65], [-1.79, -6.38, 33.49], [-4.49, -6.4, 33.55], [-5.7, -4.77, 31.94], [-0.92, -7.56, 31.32], [-2.09, -9.76, 47.83], [2.67, -12.56, 48.53], [1.82, -11.4, 46.33], [-0.87, -11.42, 46.25], [-1.81, -2.59, 44.13], [-0.87, -0.09, 44.16], [1.83, -11.4, 42.03], [-0.86, -11.42, 42.03], [-1.8, -10.14, 39.91], [-0.86, -0.1, 39.9], [1.83, -11.4, 37.78], [-0.86, -11.42, 37.78], [-1.81, -10.14, 35.67], [-0.87, -0.1, 35.65], [1.83, -11.42, 33.49], [-0.86, -11.43, 33.54], [-2.08, -9.79, 31.95], [2.69, -12.55, 31.29], [-2.09, -2.22, 47.83], [-8.22, -5.01, 48.53], [-9.07, -3.86, 46.33], [-0.87, -3.88, 46.25], [1.82, -7.62, 44.13], [-8.13, -5.12, 44.16], [-9.06, -3.85, 42.03], [-0.86, -3.87, 42.03], [-1.8, -2.6, 39.91], [-8.12, -5.13, 39.9], [-9.06, -3.85, 37.78], [-0.86, -3.87, 37.78], [-1.81, -2.59, 35.67], [-8.13, -5.12, 35.65], [-9.06, -3.87, 33.48], [-0.86, -3.88, 33.54], [-2.06, -2.24, 31.94], [-8.21, -5.04, 31.3], [1.54, -7.25, 47.83], [-4.59, -10.04, 48.53], [-5.44, -8.89, 46.33], [-8.13, -8.91, 46.25], [-9.07, -0.07, 44.13], [-4.5, -10.15, 44.16], [-5.43, -8.88, 42.03], [-8.12, -8.9, 42.03], [1.83, -7.63, 39.91], [-4.49, -10.16, 39.9], [-5.43, -8.88, 37.78], [-8.12, -8.9, 37.78], [1.82, -7.62, 35.68], [-4.5, -10.16, 35.66], [-5.42, -8.9, 33.5], [-8.11, -8.93, 33.57], [1.58, -7.29, 31.97], [-4.59, -10.04, 31.3], [-5.72, -12.28, 47.83], [-4.59, -2.5, 48.53], [-5.44, -1.34, 46.33], [-8.13, -1.36, 46.25], [-5.44, -5.1, 44.13], [-4.5, -2.6, 44.16], [-5.43, -1.34, 42.03], [-8.12, -1.36, 42.03], [-9.06, -0.08, 39.91], [-4.49, -2.62, 39.9], [-5.43, -1.34, 37.78], [-8.12, -1.36, 37.78], [-9.06, -0.09, 35.67], [-4.5, -2.6, 35.64], [-5.42, -1.36, 33.46], [-8.12, -1.37, 33.53], [-5.7, -12.3, 31.93], [-4.56, -2.53, 31.27]], "largest_force_eV_per_A": 0.018}, "run_times": ["structure search with the learned potential PET-MAD and D3 (234 atoms): 248 s on 16 vCPUs (Intel Xeon).", "r²SCAN+rVV10 potentials and edges of a bulk crystal in our DFT code, 2 runs (2 to 3 atoms): 4 to 5 s each on 16 vCPUs (AMD EPYC).", "HSE06 band edges of a bulk crystal in our DFT code, 2 runs (2 to 3 atoms): 8 to 26 s each on 16 vCPUs (AMD EPYC, Intel Xeon).", "r²SCAN+rVV10 relaxation of a slab in our DFT code, 3 runs (90 to 234 atoms): 66 to 1,166 s each on 16 vCPUs (Intel Xeon).", "r²SCAN+rVV10 single point of a slab in our DFT code, 3 runs (90 to 234 atoms): 71 to 730 s each on 16 vCPUs (Intel Xeon)."]}